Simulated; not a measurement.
{"material": "Pnma La₂TiO₅(010) on Ibam SiSe₂(110)", "family": "junctions of semiconductors and insulators", "design": {"substrate": "SiSe2", "film": "La2TiO5", "fit": 1}, "method": "One abrupt interface between two stoichiometric slabs in vacuum, at 0 K, with the film strained to the substrate. Indices are on the axes of each space group's standard setting. Each crystal was relaxed beforehand in r²SCAN+rVV10 in VASP. The learned potential PET-MAD ranked its faces and endings, and with D3 chose the arrangement, and but for magnetic metals and some other magnets set the film's thinning and inner displacements and each slab's far face, which DFT holds as they are. r²SCAN+rVV10 in our DFT code (PAW, 480 eV, dipole correction) relaxed up to 6 Å on each side of the interface, and the same atoms of each slab alone, for up to three pairs of endings. The values are those of the pair with the highest work of separation less the cost of its two cuts, which is the potential's less what the bare slabs gain in DFT. Band edges are those of the unstrained bulk crystals in HSE06, plus any spin–orbit shift from r²SCAN in VASP, lined up by the atoms' potentials in each slab's middle, and followed to the interface along any field there.", "check_against_measurements": {"summary": "The valence offsets were compared with published measurements on 103 pairs, whatever face was measured, and the conduction offsets on 40, many of them derived from measured gaps. They were 0.91 and 0.93 eV off (root mean square). Half of the valence offsets were within 0.38 eV, but 19 missed by over 1 eV, and the worst by 3.9 eV. Sorted afterwards, those with a face that is said to be made neutral by a partly filled plane, or with a warning of a field, did no better than predicting no change, and those with a gap of over 6 eV were about 1.2 eV off. The work and the dipole are unchecked. About a fifth of the library was added after this comparison: most of its magnets, ordered alloys and semimetals, every crystal of over 24 atoms, and those with Pr, Nd or a noble gas.", "properties": {"valence offset": {"bar": "missed, with a mean error in a change of 0.92 eV, against a bar of 0.35 and 1.76 for predicting no change", "least_change_taken_as_resolved": "0.95 eV"}, "conduction offset": {"bar": "missed, with a mean error in a change of 0.70 eV, against a bar of 0.35 and 1.42 for predicting no change", "least_change_taken_as_resolved": "0.95 eV"}}}, "known_limit": "Our DFT code often warns that a k-mesh, which is shifted off Γ, lacks the crystal's symmetry. For 107 bulk crystals with that warning, the HSE06 gaps were within 0.1 eV of VASP's. Its effect on the slabs is untested.", "warnings": ["Only those faces of La₂TiO₅ that have small cells were tried, so it may have one of lower energy.", "Nothing tests how far the two crystals would react in time, or whether this interface could be grown. Other faces, endings or oxygen contents can give very different values."], "substrate": {"formula": "SiSe2", "space_group": "Ibam", "lattice_lengths_A": [6.008, 9.642, 5.851], "face": "(110)", "cells_in_the_ending": 1, "outer_planes_before_relaxing": "Se, Se at 1.3 Å, Si₂ at 1.7 Å, Se at 2.2 Å", "on_the_relaxed_bare_face": "each element's outermost atom lies at a depth of 0.0 Å for Se and 1.7 Å for Si", "hse06_gap_eV": 2.66, "r2scan_rvv10_gap_without_spin_orbit_coupling_eV": 2.04, "spin_orbit_coupling_included": true, "bare_ionisation_energy_eV": 6.19, "bare_electron_affinity_eV": 3.53}, "film": {"formula": "La2TiO5", "space_group": "Pnma", "lattice_lengths_A": [10.996, 3.919, 11.378], "face": "(010)", "cells_in_the_ending": 1, "outer_planes_before_relaxing": "La₄Ti₂O₁₀, La₄Ti₂O₁₀ at 2.0 Å", "on_the_relaxed_bare_face": "each element's outermost atom lies at a depth of 0.0 Å for O, 0.2 Å for La and 0.4 Å for Ti", "note": "The lattice lengths are the unstrained crystal's, and the bare levels the strained film's.", "hse06_gap_eV": 5.09, "r2scan_rvv10_gap_without_spin_orbit_coupling_eV": 3.82, "spin_orbit_coupling_included": true, "bare_ionisation_energy_eV": 5.99, "bare_electron_affinity_eV": 0.89}, "fit": "1 cell of La₂TiO₅(010) on 4 of SiSe₂(110), with [100] along [1-10], in 132.9 Å² and 256 atoms; the film is strained by +3.3% and +2.8% in the plane and −2.4% along its normal", "values": {"valence_offset_eV": -0.08, "conduction_offset_eV": 2.36, "work_of_separation_J_per_m2": 0.35, "shortest_distance_across_A": 2.87, "interface_dipole_eV": -0.27, "alignment": "between types I and II, as the two valence edges are nearly level"}, "standard_errors": {}, "definitions": {"valence_offset_eV": "The film's valence edge less the substrate's.", "conduction_offset_eV": "The film's conduction edge less the substrate's.", "work_of_separation_J_per_m2": "The energy to part the interface into two relaxed slabs, with the film still strained.", "shortest_distance_across_A": "The shortest distance between an atom of the substrate and one of the film.", "interface_dipole_eV": "How far joining raises the film's levels against the substrate's, from where a common vacuum level puts them."}, "search": ["the learned potential PET-MAD, with D3's dispersion, relaxed 32 placings, and has a work of separation of 0.44 J/m² for this one", "SiSe₂ ends, before relaxing and in one cell of its face, in Se, Se at 1.3 Å, Si₂ at 1.7 Å, Se at 2.2 Å", "La₂TiO₅ ends, before relaxing and in one cell of its face, in La₄Ti₂O₁₀, La₄Ti₂O₁₀ at 2.0 Å"], "other_endings": [], "bonding": "shortest distance across 2.87 Å (O–Se, the film's atom first); contacts within 1.17 times their covalent radii and 0.7 Å of both atoms' shortest: La–Se 3.8 per nm² at 3.28–3.55 Å", "structure": {"cell_A": [[0.0, 11.36, 0.0], [-11.702, 0.0, 0.0], [0.0, 0.0, 51.2]], "symbols": "Se Se Si Si Se Se Se Se Si Si Se Se Se Se Si Si Se Se Se Se Si Si Se Se Se Se Si Si Se Se Se Se Si Si Se Se Se Se Si Si Se Se Se Se Si Si Se Se Se Se Si Si Se Se Se Se Si Si Se Se Se Se Si Si Se Se Se Se Si Si Se Se Se Se Si Si Se Se Se Se Si Si Se Se Se Se Si Si Se Se Se Se Si Si Se Se La La La La Ti Ti O O O O O O O O O O La La La La Ti Ti O O O O O O O O O O La La La La Ti Ti O O O O O O O O O O La La La La Ti Ti O O O O O O O O O O La La La La Ti Ti O O O O O O O O O O La La La La Ti Ti O O O O O O O O O O La La La La Ti Ti O O O O O O O O O O La La La La Ti Ti O O O O O O O O O O La La La La Ti Ti O O O O O O O O O O La La La La Ti Ti O O O O O O O O O O", "substrate_atoms": 96, "positions_from_the_learned_potential_A": [[-5.87, 3.57, 6.53], [-2.94, 5.56, 7.87], [-7.33, 3.85, 8.25], [-4.41, 3.85, 8.25], [-2.95, 2.14, 8.6], [-5.87, 4.13, 9.98], [-5.85, 0.34, 11.65], [-2.93, 2.37, 12.92], [-1.46, 0.67, 13.37], [-4.39, 0.67, 13.37], [-5.85, 4.66, 13.83], [-5.85, 1.01, 15.09], [-2.93, 2.84, 16.75], [-5.85, 4.87, 18.01], [-4.39, 3.18, 18.47], [-7.31, 3.18, 18.47], [-5.85, 1.48, 18.93], [-2.93, 3.51, 20.19], [-5.8, 5.22, 21.92], [-5.93, 1.37, 22.96], [-4.44, 11.08, 23.44], [-1.51, 11.15, 23.74], [-3.01, 3.75, 24.07], [-3.16, 0.23, 25.27], [-8.79, 9.25, 6.53], [-5.87, 11.24, 7.87], [-10.26, 9.53, 8.25], [-7.33, 9.53, 8.25], [-5.87, 7.82, 8.6], [-8.79, 9.81, 9.98], [-8.78, 6.02, 11.65], [-5.85, 8.05, 12.92], [-4.39, 6.35, 13.37], [-7.31, 6.35, 13.37], [-8.78, 10.34, 13.83], [-8.78, 6.69, 15.09], [-5.85, 8.52, 16.75], [-8.78, 10.55, 18.01], [-7.31, 8.86, 18.47], [-10.24, 8.86, 18.47], [-8.78, 7.16, 18.93], [-5.85, 9.19, 20.19], [-8.99, 10.78, 21.94], [-8.8, 7.1, 23.24], [-7.38, 5.34, 23.57], [-4.49, 5.5, 23.76], [-5.87, 9.31, 23.84], [-6.05, 5.67, 25.41], [-0.02, 3.57, 6.53], [-8.8, 5.56, 7.87], [-1.48, 3.85, 8.25], [-10.26, 3.85, 8.25], [-8.8, 2.14, 8.6], [-0.02, 4.13, 9.98], [-0.0, 0.34, 11.65], [-8.78, 2.37, 12.92], [-7.31, 0.67, 13.37], [-10.24, 0.67, 13.37], [0.0, 4.66, 13.83], [0.0, 1.01, 15.09], [-8.78, 2.84, 16.75], [-0.0, 4.87, 18.01], [-10.24, 3.18, 18.47], [-1.46, 3.18, 18.47], [0.0, 1.48, 18.93], [-8.78, 3.51, 20.19], [-0.18, 5.23, 21.97], [-0.01, 1.52, 23.64], [-10.28, 11.09, 23.8], [-7.36, 11.05, 23.5], [-8.86, 3.64, 23.91], [-8.63, 0.02, 25.36], [-2.94, 9.25, 6.53], [-0.02, 11.24, 7.87], [-4.41, 9.53, 8.25], [-1.48, 9.53, 8.25], [-0.02, 7.82, 8.6], [-2.94, 9.81, 9.98], [-2.93, 6.02, 11.65], [0.0, 8.05, 12.92], [-10.24, 6.35, 13.37], [-1.46, 6.35, 13.37], [-2.93, 10.34, 13.83], [-2.93, 6.69, 15.09], [0.0, 8.52, 16.75], [-2.93, 10.55, 18.01], [-1.46, 8.86, 18.47], [-4.39, 8.86, 18.47], [-2.93, 7.16, 18.93], [0.0, 9.19, 20.19], [-2.8, 10.81, 21.88], [-3.0, 7.24, 23.7], [-1.52, 5.49, 23.8], [-10.28, 5.41, 23.6], [-0.08, 9.42, 24.23], [-11.63, 5.76, 25.41], [-9.32, 6.06, 44.51], [-10.04, 0.39, 44.51], [-1.49, 6.46, 44.5], [-6.17, 0.8, 44.51], [-5.4, 6.88, 44.22], [-2.29, 1.22, 44.24], [-5.29, 5.13, 44.14], [-2.48, 10.83, 44.19], [-7.12, 7.37, 44.67], [-0.56, 1.68, 44.66], [-11.09, 7.74, 44.51], [-8.27, 2.09, 44.51], [-3.73, 7.59, 44.65], [-3.92, 2.0, 44.67], [-8.03, 10.7, 44.4], [-11.33, 4.99, 44.39], [-4.21, 3.64, 42.78], [-3.46, 9.31, 42.79], [-0.16, 3.37, 42.76], [-7.52, 9.07, 42.78], [-8.29, 2.67, 42.74], [-11.08, 8.34, 42.74], [-8.78, 4.41, 42.73], [-10.57, 10.09, 42.75], [-6.39, 2.24, 42.71], [-1.27, 7.92, 42.72], [-2.27, 2.02, 42.55], [-5.41, 7.72, 42.55], [-9.99, 1.7, 42.66], [-9.37, 7.37, 42.66], [-5.57, 10.71, 42.81], [-2.1, 5.02, 42.8], [-9.27, 5.94, 40.74], [-10.09, 0.27, 40.74], [-1.59, 6.4, 40.75], [-6.07, 0.71, 40.76], [-5.29, 7.01, 40.69], [-2.4, 1.32, 40.69], [-4.82, 5.29, 40.76], [-2.88, 10.96, 40.76], [-7.16, 7.34, 40.71], [-0.53, 1.65, 40.71], [-11.15, 7.74, 40.77], [-8.21, 2.04, 40.77], [-3.57, 7.94, 40.77], [-4.1, 2.27, 40.76], [-7.95, 10.41, 40.78], [-11.41, 4.72, 40.75], [-4.26, 3.73, 38.85], [-3.46, 9.39, 38.85], [-0.25, 3.27, 38.85], [-7.47, 8.97, 38.85], [-8.25, 2.62, 38.85], [-11.09, 8.31, 38.85], [-8.6, 4.36, 38.85], [-10.54, 10.02, 38.85], [-6.38, 2.27, 38.85], [-1.26, 7.94, 38.85], [-2.38, 1.9, 38.85], [-5.31, 7.62, 38.85], [-9.96, 1.69, 38.85], [-9.43, 7.34, 38.85], [-5.57, 10.59, 38.85], [-2.15, 4.92, 38.85], [-9.27, 5.92, 36.94], [-10.07, 0.26, 36.94], [-1.57, 6.39, 36.94], [-6.05, 0.68, 36.94], [-5.28, 7.03, 36.94], [-2.44, 1.35, 36.94], [-4.94, 5.29, 36.94], [-2.99, 11.0, 36.94], [-7.14, 7.38, 36.94], [-0.57, 1.72, 36.94], [-11.14, 7.75, 36.94], [-8.21, 2.03, 36.94], [-3.56, 7.96, 36.94], [-4.09, 2.32, 36.94], [-7.96, 10.42, 36.94], [-11.38, 4.73, 36.94], [-4.26, 3.73, 35.03], [-3.46, 9.39, 35.03], [-0.25, 3.27, 35.03], [-7.47, 8.97, 35.03], [-8.25, 2.62, 35.03], [-11.09, 8.31, 35.03], [-8.6, 4.36, 35.03], [-10.54, 10.02, 35.03], [-6.38, 2.27, 35.03], [-1.26, 7.94, 35.03], [-2.38, 1.9, 35.03], [-5.31, 7.62, 35.03], [-9.96, 1.69, 35.03], [-9.43, 7.34, 35.03], [-5.57, 10.59, 35.03], [-2.15, 4.92, 35.03], [-9.27, 5.92, 33.11], [-10.07, 0.26, 33.11], [-1.57, 6.39, 33.12], [-6.05, 0.68, 33.12], [-5.28, 7.03, 33.12], [-2.44, 1.35, 33.12], [-4.94, 5.29, 33.11], [-2.99, 11.0, 33.11], [-7.14, 7.38, 33.12], [-0.57, 1.72, 33.11], [-11.14, 7.75, 33.11], [-8.21, 2.03, 33.11], [-3.56, 7.96, 33.11], [-4.09, 2.32, 33.11], [-7.96, 10.42, 33.12], [-11.38, 4.73, 33.11], [-4.27, 3.7, 31.19], [-3.44, 9.38, 31.2], [-0.23, 3.26, 31.2], [-7.46, 8.95, 31.18], [-8.22, 2.66, 31.27], [-11.12, 8.34, 31.27], [-8.68, 4.38, 31.22], [-10.63, 10.06, 31.22], [-6.36, 2.3, 31.27], [-1.28, 7.99, 31.27], [-2.38, 1.9, 31.21], [-5.32, 7.6, 31.22], [-9.94, 1.72, 31.22], [-9.43, 7.37, 31.21], [-5.58, 10.58, 31.2], [-2.12, 4.91, 31.24], [-9.32, 6.04, 29.16], [-10.05, 0.35, 29.19], [-1.64, 6.28, 29.22], [-6.02, 0.58, 29.17], [-5.25, 6.95, 29.28], [-2.43, 1.27, 29.27], [-4.8, 5.19, 29.24], [-2.93, 10.89, 29.23], [-7.15, 7.38, 29.27], [-0.53, 1.68, 29.32], [-11.23, 7.68, 29.41], [-8.11, 2.0, 29.42], [-3.53, 7.87, 29.37], [-4.15, 2.22, 29.32], [-7.96, 10.31, 29.16], [-11.41, 4.64, 29.2], [-4.18, 3.55, 27.43], [-3.48, 9.16, 27.44], [-0.34, 3.14, 27.46], [-7.32, 8.84, 27.41], [-8.14, 2.8, 27.73], [-11.24, 8.5, 27.72], [-8.25, 4.55, 27.76], [-11.13, 10.24, 27.81], [-6.44, 2.26, 27.29], [-1.28, 7.98, 27.35], [-2.38, 1.9, 27.52], [-5.24, 7.56, 27.52], [-9.83, 2.06, 27.37], [-9.6, 7.73, 27.29], [-5.5, 10.31, 27.58], [-2.21, 4.66, 27.63]], "relaxed_positions_A": [[-5.87, 3.57, 6.53], [-2.94, 5.56, 7.87], [-7.33, 3.85, 8.25], [-4.41, 3.85, 8.25], [-2.95, 2.14, 8.6], [-5.87, 4.13, 9.98], [-5.85, 0.34, 11.65], [-2.93, 2.37, 12.92], [-1.46, 0.67, 13.37], [-4.39, 0.67, 13.37], [-5.85, 4.66, 13.83], [-5.85, 1.01, 15.09], [-2.93, 2.84, 16.75], [-5.85, 4.87, 18.01], [-4.39, 3.18, 18.47], [-7.31, 3.18, 18.47], [-5.85, 1.48, 18.93], [-2.93, 3.51, 20.19], [-5.84, 5.24, 21.92], [-5.92, 1.4, 23.0], [-4.43, 11.11, 23.48], [-1.5, 11.18, 23.74], [-3.04, 3.79, 24.07], [-3.13, 0.26, 25.28], [-8.79, 9.25, 6.53], [-5.87, 11.24, 7.87], [-10.26, 9.53, 8.25], [-7.33, 9.53, 8.25], [-5.87, 7.82, 8.6], [-8.79, 9.81, 9.98], [-8.78, 6.02, 11.65], [-5.85, 8.05, 12.92], [-4.39, 6.35, 13.37], [-7.31, 6.35, 13.37], [-8.78, 10.34, 13.83], [-8.78, 6.69, 15.09], [-5.85, 8.52, 16.75], [-8.78, 10.55, 18.01], [-7.31, 8.86, 18.47], [-10.24, 8.86, 18.47], [-8.78, 7.16, 18.93], [-5.85, 9.19, 20.19], [-8.97, 10.84, 21.95], [-8.82, 7.11, 23.21], [-7.39, 5.37, 23.6], [-4.5, 5.54, 23.74], [-5.86, 9.35, 23.84], [-6.05, 5.73, 25.41], [-0.02, 3.57, 6.53], [-8.8, 5.56, 7.87], [-1.48, 3.85, 8.25], [-10.26, 3.85, 8.25], [-8.8, 2.14, 8.6], [-0.02, 4.13, 9.98], [0.0, 0.34, 11.65], [-8.78, 2.37, 12.92], [-7.31, 0.67, 13.37], [-10.24, 0.67, 13.37], [0.0, 4.66, 13.83], [0.0, 1.01, 15.09], [-8.78, 2.84, 16.75], [0.0, 4.87, 18.01], [-10.24, 3.18, 18.47], [-1.46, 3.18, 18.47], [0.0, 1.48, 18.93], [-8.78, 3.51, 20.19], [-0.18, 5.24, 21.99], [-0.0, 1.53, 23.58], [-10.26, 11.12, 23.82], [-7.36, 11.08, 23.54], [-8.87, 3.67, 23.94], [-8.63, 0.07, 25.39], [-2.94, 9.25, 6.53], [-0.02, 11.24, 7.87], [-4.41, 9.53, 8.25], [-1.48, 9.53, 8.25], [-0.02, 7.82, 8.6], [-2.94, 9.81, 9.98], [-2.93, 6.02, 11.65], [0.0, 8.05, 12.92], [-10.24, 6.35, 13.37], [-1.46, 6.35, 13.37], [-2.93, 10.34, 13.83], [-2.93, 6.69, 15.09], [0.0, 8.52, 16.75], [-2.93, 10.55, 18.01], [-1.46, 8.86, 18.47], [-4.39, 8.86, 18.47], [-2.93, 7.16, 18.93], [0.0, 9.19, 20.19], [-2.82, 10.86, 21.88], [-3.0, 7.25, 23.58], [-1.53, 5.51, 23.82], [-10.3, 5.43, 23.64], [-0.07, 9.46, 24.21], [-11.66, 5.82, 25.44], [-9.31, 6.05, 44.49], [-10.04, 0.39, 44.5], [-1.48, 6.45, 44.49], [-6.17, 0.8, 44.5], [-5.39, 6.88, 44.21], [-2.29, 1.22, 44.22], [-5.29, 5.13, 44.13], [-2.47, 10.83, 44.18], [-7.11, 7.37, 44.66], [-0.55, 1.67, 44.65], [-11.09, 7.74, 44.5], [-8.27, 2.08, 44.5], [-3.72, 7.59, 44.64], [-3.92, 2.0, 44.66], [-8.03, 10.7, 44.39], [-11.32, 4.99, 44.38], [-4.2, 3.64, 42.77], [-3.46, 9.31, 42.78], [-0.15, 3.37, 42.75], [-7.51, 9.07, 42.77], [-8.28, 2.67, 42.73], [-11.07, 8.34, 42.73], [-8.78, 4.41, 42.72], [-10.57, 10.08, 42.74], [-6.39, 2.23, 42.7], [-1.27, 7.92, 42.7], [-2.26, 2.02, 42.54], [-5.41, 7.72, 42.54], [-9.98, 1.7, 42.65], [-9.37, 7.37, 42.65], [-5.57, 10.71, 42.8], [-2.1, 5.02, 42.79], [-9.26, 5.94, 40.73], [-10.08, 0.27, 40.73], [-1.59, 6.4, 40.74], [-6.06, 0.7, 40.75], [-5.28, 7.01, 40.68], [-2.4, 1.32, 40.68], [-4.82, 5.29, 40.75], [-2.88, 10.96, 40.75], [-7.15, 7.34, 40.69], [-0.52, 1.65, 40.7], [-11.14, 7.74, 40.76], [-8.21, 2.04, 40.75], [-3.57, 7.94, 40.75], [-4.1, 2.27, 40.75], [-7.94, 10.41, 40.77], [-11.41, 4.72, 40.74], [-4.26, 3.73, 38.84], [-3.45, 9.39, 38.84], [-0.24, 3.26, 38.84], [-7.46, 8.96, 38.84], [-8.24, 2.62, 38.84], [-11.08, 8.3, 38.84], [-8.59, 4.36, 38.84], [-10.54, 10.02, 38.84], [-6.38, 2.27, 38.84], [-1.25, 7.94, 38.84], [-2.37, 1.9, 38.84], [-5.3, 7.62, 38.84], [-9.96, 1.69, 38.84], [-9.43, 7.34, 38.84], [-5.56, 10.59, 38.84], [-2.14, 4.92, 38.84], [-9.26, 5.92, 36.93], [-10.06, 0.26, 36.93], [-1.57, 6.39, 36.93], [-6.05, 0.68, 36.93], [-5.27, 7.03, 36.93], [-2.43, 1.35, 36.93], [-4.93, 5.29, 36.92], [-2.99, 10.99, 36.93], [-7.13, 7.38, 36.93], [-0.56, 1.71, 36.93], [-11.14, 7.75, 36.93], [-8.21, 2.02, 36.93], [-3.56, 7.96, 36.93], [-4.08, 2.32, 36.93], [-7.95, 10.42, 36.93], [-11.38, 4.73, 36.93], [-4.26, 3.73, 35.01], [-3.45, 9.39, 35.01], [-0.24, 3.26, 35.02], [-7.46, 8.96, 35.02], [-8.24, 2.62, 35.02], [-11.08, 8.3, 35.02], [-8.59, 4.36, 35.02], [-10.54, 10.02, 35.02], [-6.38, 2.27, 35.01], [-1.25, 7.94, 35.02], [-2.37, 1.9, 35.01], [-5.3, 7.62, 35.02], [-9.96, 1.69, 35.02], [-9.43, 7.34, 35.02], [-5.56, 10.59, 35.02], [-2.14, 4.92, 35.02], [-9.26, 5.92, 33.1], [-10.06, 0.26, 33.1], [-1.57, 6.39, 33.1], [-6.05, 0.68, 33.1], [-5.27, 7.03, 33.11], [-2.43, 1.35, 33.11], [-4.93, 5.29, 33.1], [-2.99, 10.99, 33.1], [-7.13, 7.38, 33.1], [-0.56, 1.71, 33.1], [-11.14, 7.75, 33.1], [-8.21, 2.02, 33.1], [-3.56, 7.96, 33.1], [-4.08, 2.32, 33.1], [-7.95, 10.42, 33.1], [-11.38, 4.73, 33.1], [-4.25, 3.7, 31.19], [-3.45, 9.38, 31.2], [-0.21, 3.26, 31.21], [-7.47, 8.95, 31.19], [-8.23, 2.65, 31.26], [-11.11, 8.34, 31.26], [-8.71, 4.38, 31.19], [-10.6, 10.06, 31.19], [-6.36, 2.31, 31.24], [-1.27, 8.0, 31.23], [-2.37, 1.9, 31.18], [-5.32, 7.6, 31.19], [-9.93, 1.71, 31.19], [-9.43, 7.37, 31.19], [-5.58, 10.58, 31.16], [-2.1, 4.91, 31.19], [-9.32, 6.02, 29.17], [-10.04, 0.34, 29.19], [-1.63, 6.29, 29.22], [-6.02, 0.6, 29.18], [-5.25, 6.96, 29.27], [-2.42, 1.28, 29.27], [-4.78, 5.21, 29.22], [-2.92, 10.9, 29.22], [-7.15, 7.38, 29.25], [-0.51, 1.68, 29.29], [-11.22, 7.67, 29.37], [-8.12, 1.99, 29.38], [-3.52, 7.87, 29.34], [-4.14, 2.22, 29.29], [-7.96, 10.32, 29.14], [-11.41, 4.65, 29.18], [-4.15, 3.56, 27.43], [-3.5, 9.18, 27.45], [-0.32, 3.16, 27.47], [-7.33, 8.86, 27.44], [-8.15, 2.8, 27.7], [-11.22, 8.48, 27.69], [-8.3, 4.55, 27.71], [-11.03, 10.23, 27.71], [-6.45, 2.28, 27.23], [-1.26, 7.99, 27.28], [-2.37, 1.93, 27.5], [-5.24, 7.58, 27.5], [-9.81, 2.03, 27.29], [-9.61, 7.68, 27.22], [-5.5, 10.34, 27.54], [-2.19, 4.7, 27.57]], "largest_force_eV_per_A": 0.076}, "run_times": ["structure search with the learned potential PET-MAD and D3 (256 atoms): 664 s on 16 vCPUs (AMD EPYC).", "r²SCAN+rVV10 potentials and edges of a bulk crystal in our DFT code, 2 runs (6 to 32 atoms): 6 to 9 s each on 16 vCPUs (AMD EPYC).", "HSE06 band edges of a bulk crystal in our DFT code (6 atoms): 11 s on 16 vCPUs (AMD EPYC).", "HSE06 band edges of a bulk crystal in our DFT code (32 atoms): 17 s on 60 vCPUs (AMD EPYC).", "r²SCAN+rVV10 relaxation of a slab in our DFT code, 3 runs (96 to 256 atoms): 119 to 1,482 s each on 16 vCPUs (AMD EPYC).", "r²SCAN+rVV10 single point of a slab in our DFT code, 3 runs (96 to 256 atoms): 111 to 529 s each on 16 vCPUs (AMD EPYC, Intel Xeon)."]}